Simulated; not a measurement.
{"series": "Adsorption of the hydrides of Ge, As, Se and Br on Ru(0001), with a full layer of H in fcc hollows", "what_changes": "the element", "about": "These values are gathered from the members' own records, and the series may have further members that aren't given here. A pair of members is compared in the methods that have both. The methods disagree on it if two put it in opposite orders, each by more than any stated margin, and it's otherwise too close to tell if one is within that margin. Signs are counted likewise. A percentage is null where the mean size is within the margin. Agreement between methods doesn't show that they're right.", "quantities": [{"quantity": "adsorption energy, in eV", "methods_and_checks": ["Plane-wave PAW DFT, with one adsorbate in a periodic slab's cell. A learned potential proposed the poses, r²SCAN+rVV10 relaxed the best, and the other functionals took its lowest structure, which they relaxed again on metals and left as it was elsewhere, so another form may be lower in them. Each value is for the lowest structure found in which the adsorbate stays whole, counted from the clean slab and the free adsorbate, and is negative for binding. A member that reacted in every start, or in effect in its lowest structure, is missing. Reactions weren't searched for and no barrier was calculated, so a member with no remark on a lower product may be only metastable too. Members can also differ in their cell, as each one's coverage shows, and unlike surfaces in their slab's thickness and in how fully they're ended."], "members": [{"member": "GeH4", "note": "1.0 per nm²; no bond to the surface; its class is unchecked against measurements", "r²SCAN+rVV10": -0.23, "rev-vdW-DF2": -0.2, "vdW-DF2": -0.2}, {"member": "AsH3", "note": "1.0 per nm²; As bonded to the surface's Ru at 2.51 Å; its class is unchecked against measurements", "r²SCAN+rVV10": -0.27, "rev-vdW-DF2": -0.18, "vdW-DF2": -0.2, "RPBE": 0.32}, {"member": "H2Se", "note": "1.0 per nm²; no bond to the surface; its class is unchecked against measurements", "r²SCAN+rVV10": -0.24, "rev-vdW-DF2": -0.2, "vdW-DF2": -0.2}, {"member": "HBr", "note": "1.0 per nm²; no bond to the surface; its class is unchecked against measurements", "r²SCAN+rVV10": -0.21, "rev-vdW-DF2": -0.18, "vdW-DF2": -0.17}], "agreement": {"margin": 0.05, "all methods": {"on_each_member's_sign": {"agree": 3, "disagree": 1}, "on_each_pair's_order": {"agree": 0, "disagree": 0, "too_close_to_tell": 6}}, "rev-vdW-DF2 against r²SCAN+rVV10": {"on_each_member's_sign": {"agree": 4, "disagree": 0}, "on_each_pair's_order": {"agree": 0, "disagree": 0, "too_close_to_tell": 6}, "mean_difference": 0.0475, "mean_absolute_difference_as_percent_of_the_mean_size": 20.0, "mean_absolute_difference_in_changes_between_members_as_percent_of_their_mean_size": null}, "vdW-DF2 against r²SCAN+rVV10": {"on_each_member's_sign": {"agree": 4, "disagree": 0}, "on_each_pair's_order": {"agree": 0, "disagree": 0, "too_close_to_tell": 6}, "mean_difference": 0.045, "mean_absolute_difference_as_percent_of_the_mean_size": 18.9, "mean_absolute_difference_in_changes_between_members_as_percent_of_their_mean_size": null}}}]}